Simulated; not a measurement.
{"material": "P-6m2 MoP(10-10) on Pmn2₁ Cu₂MgSiS₄(110)", "family": "metals on semiconductors and insulators", "design": {"substrate": "Cu2MgSiS4", "film": "MoP", "fit": 1}, "method": "One abrupt interface between two stoichiometric slabs in vacuum, at 0 K, with the film strained to the substrate. Indices are on the axes of each space group's standard setting. Each crystal was relaxed beforehand in r²SCAN+rVV10 in VASP. The learned potential PET-MAD ranked its faces and endings, and with D3 chose the arrangement, and but for magnetic metals and some other magnets set the film's thinning and inner displacements and each slab's far face, which DFT holds as they are. r²SCAN+rVV10 in our DFT code (PAW, 480 eV, dipole correction) relaxed up to 6 Å on each side of the interface, and the same atoms of each slab alone, for up to three pairs of endings. The values are those of the pair with the highest work of separation less the cost of its two cuts, which is the potential's less what the bare slabs gain in DFT. Band edges are those of the unstrained bulk crystals in HSE06, plus any spin–orbit shift from r²SCAN in VASP, lined up by the atoms' potentials in each slab's middle, and followed to the interface along any field there.", "check_against_measurements": {"summary": "The barriers were compared with published measurements on 249 pairs, whatever face was measured and with a pair's two barriers related by its measured gap, and were 0.45 eV off for electrons and 0.53 for holes (root mean square), with the largest misses on wide gaps. Their differences between two substrates under one metal beat predicting none, though for electrons only narrowly without the gaps of over 5 eV, but those between two metals on one substrate didn't: they were 0.44 eV off against 0.38, though 70% of those measured at 0.2 eV or more had the right sign. The works were compared with those of 62 pairs, mostly from liquid drops on ceramics or glass and then raised by 28% (the median by which the solid metals' calculated surface energies exceed their liquids' measured surface tensions), and were 0.76 J/m² too high on average, most of all on nitrides, SiC and diamond, and their differences were worse than predicting none (1.04 against 0.54 J/m²). The dipole is unchecked. Where two metals' barriers were calculated to differ by 0.65 eV or more, the measured difference was typically a third of that, so a ranking of metals is the calculation's, and may not hold in real contacts. The 25 electron barriers that were calculated at 0.6 eV or less, with 1.5 eV or more for holes, were 0.5 eV too low on average. About a fifth of the library was added after this comparison: most of its magnets, ordered alloys and semimetals, every crystal of over 24 atoms, and those with Pr, Nd or a noble gas. Eleven electron barriers with those metals, seven of them Cr's, were then 0.77 eV off, or 0.43 without Cr on BN, which was 2.2 eV too low. Three more were stopped unfinished.", "properties": {"electron barrier": {"bar": "missed, with an error in a change of substrate of 0.63 eV, against a bar of 0.40 and 1.31 for predicting no change", "least_change_taken_as_resolved": "0.65 eV"}, "hole barrier": {"bar": "missed, with an error in a change of substrate of 0.80 eV, against a bar of 0.40 and 1.71 for predicting no change", "least_change_taken_as_resolved": "0.8 eV"}}, "failed": {"a barrier's change between two metals on one substrate": "an error of 0.44 eV, against a bar of 0.40 and 0.38 for predicting no change", "work of separation": "an error in a change of 1.04 J/m², against a bar of 0.45 and 0.54 for predicting no change"}}, "known_limit": "Against measurements of liquid metals on crystals with a gap, this method's works of separation did worse than predicting no change. They are those of ideal, clean faces, and can be many times the measured ones, above all on diamond, SiC and nitrides.", "warnings": ["Nothing tests how far the two crystals would react in time, or whether this interface could be grown. Other faces, endings or oxygen contents can give very different values."], "substrate": {"formula": "Cu2MgSiS4", "space_group": "Pmn2_1", "lattice_lengths_A": [7.507, 6.385, 6.154], "face": "(110)", "cells_in_the_ending": 1, "outer_planes_before_relaxing": "MgS, CuS at 0.4 Å, CuS at 1.2 Å, SiS at 1.7 Å", "on_the_relaxed_bare_face": "each element's outermost atom lies at a depth of 0.0 Å for S, 0.8 Å for Mg, 0.9 Å for Cu and 1.6 Å for Si", "hse06_gap_eV": 3.11, "r2scan_rvv10_gap_without_spin_orbit_coupling_eV": 2.24, "spin_orbit_coupling_included": true, "bare_ionisation_energy_eV": 5.81, "bare_electron_affinity_eV": 2.7}, "film": {"formula": "MoP", "space_group": "P-6m2", "lattice_lengths_A": [3.229, 3.229, 3.18], "face": "(10-10)", "cells_in_the_ending": 1, "outer_planes_before_relaxing": "P, Mo at 0.9 Å, P at 2.8 Å", "on_the_relaxed_bare_face": "each element's outermost atom lies at a depth of 0.0 Å for P and 1.1 Å for Mo", "note": "The lattice lengths are the unstrained crystal's, and the bare levels the strained film's.", "bare_work_function_eV": 5.42}, "fit": "6 cells of MoP(10-10) on 1 of Cu₂MgSiS₄(110), with [0001] along [001], in 60.6 Å² and 124 atoms; the film is strained by +1.7% and −3.2% in the plane and +1.0% along its normal", "values": {"electron_barrier_eV": 1.95, "hole_barrier_eV": 1.16, "work_of_separation_J_per_m2": 0.61, "shortest_distance_across_A": 2.25, "interface_dipole_eV": 0.77}, "standard_errors": {}, "definitions": {"electron_barrier_eV": "The substrate's conduction edge less the Fermi level.", "hole_barrier_eV": "The Fermi level less the substrate's valence edge.", "work_of_separation_J_per_m2": "The energy to part the interface into two relaxed slabs, with the film still strained.", "shortest_distance_across_A": "The shortest distance between an atom of the substrate and one of the film.", "interface_dipole_eV": "How far joining raises the film's levels against the substrate's, from where a common vacuum level puts them."}, "search": ["the learned potential PET-MAD, with D3's dispersion, relaxed 32 placings, and has a work of separation of 1.03 J/m² for this one", "Cu₂MgSiS₄ ends, before relaxing and in one cell of its face, in MgS, CuS at 0.4 Å, CuS at 1.2 Å, SiS at 1.7 Å", "MoP ends, before relaxing and in one cell of its face, in P, Mo at 0.9 Å, P at 2.8 Å"], "other_endings": [], "bonding": "shortest distance across 2.25 Å (P–Cu, the film's atom first); contacts within 1.17 times their covalent radii and 0.7 Å of both atoms' shortest: P–Cu 3.3 per nm² at 2.25–2.30 Å, P–S 1.6 per nm² at 2.32 Å, P–Mg 1.6 per nm² at 2.48 Å", "structure": {"cell_A": [[6.154, 0.0, 0.0], [0.0, 9.855, 0.0], [0.0, 0.0, 46.08]], "symbols": "Mg S Cu S Cu S Si S S Si S Cu S Cu S Mg Mg S Cu S Cu S Si S S Si S Cu S Cu S Mg Mg S Cu S Cu S Si S S Si S Cu S Cu S Mg Mg S Cu S Cu S Si S S Si S Cu S Cu S Mg Mo P Mo P Mo P Mo P Mo P Mo P Mo P Mo P Mo P Mo P Mo P Mo P Mo P Mo P Mo P Mo P Mo P Mo P Mo P Mo P Mo P Mo P Mo P Mo P Mo P Mo P Mo P Mo P Mo P Mo P", "substrate_atoms": 64, "positions_from_the_learned_potential_A": [[5.86, 2.69, 7.59], [3.65, 2.24, 6.82], [2.94, 4.13, 7.76], [0.83, 4.79, 7.34], [5.84, 8.84, 8.62], [3.76, 8.83, 7.95], [3.1, 0.91, 8.4], [0.94, 0.84, 8.47], [4.08, 5.45, 9.15], [0.08, 5.38, 9.23], [0.88, 7.3, 9.65], [3.18, 7.52, 9.69], [3.84, 1.63, 10.32], [6.13, 1.81, 10.34], [0.67, 3.97, 10.77], [3.13, 3.94, 10.83], [0.04, 8.14, 11.78], [3.76, 8.08, 11.82], [3.07, 0.38, 12.12], [0.8, 0.58, 12.16], [6.15, 4.71, 12.83], [3.88, 4.77, 13.02], [3.12, 6.75, 13.36], [0.99, 6.68, 13.44], [4.06, 1.3, 13.97], [0.05, 1.23, 14.05], [0.8, 3.2, 14.39], [3.07, 3.27, 14.58], [3.88, 7.39, 15.25], [6.15, 7.59, 15.29], [0.69, 9.76, 15.61], [3.14, 9.7, 15.68], [0.06, 3.99, 16.59], [3.76, 3.93, 16.67], [3.07, 6.1, 16.99], [0.8, 6.3, 17.02], [6.15, 0.57, 17.69], [3.88, 0.64, 17.89], [3.12, 2.61, 18.22], [0.99, 2.54, 18.3], [4.06, 7.01, 18.83], [0.05, 6.94, 18.92], [0.8, 8.92, 19.25], [3.07, 8.98, 19.44], [3.88, 3.26, 20.11], [6.15, 3.46, 20.15], [0.67, 5.63, 20.5], [3.13, 5.55, 20.54], [0.07, 9.77, 21.44], [3.76, 9.66, 21.51], [3.1, 1.96, 21.88], [0.83, 2.23, 21.89], [0.0, 6.19, 22.66], [3.85, 6.27, 22.78], [3.12, 8.24, 23.0], [0.99, 8.23, 23.09], [4.09, 3.14, 23.59], [0.05, 3.03, 23.72], [0.84, 4.88, 24.34], [3.14, 4.95, 24.73], [3.94, 8.91, 24.84], [0.08, 9.02, 25.01], [0.66, 1.44, 25.06], [3.14, 1.35, 24.88], [5.09, 3.48, 39.26], [0.48, 5.13, 38.54], [5.09, 5.13, 36.63], [0.48, 6.77, 35.69], [5.09, 3.49, 33.81], [0.48, 5.13, 32.87], [5.09, 5.13, 30.99], [0.48, 6.76, 30.03], [5.09, 6.75, 28.18], [0.47, 5.11, 27.21], [5.09, 0.2, 39.26], [0.48, 1.84, 38.54], [5.09, 1.84, 36.63], [0.48, 3.49, 35.69], [5.09, 0.2, 33.81], [0.48, 1.85, 32.87], [5.09, 1.85, 31.0], [0.47, 3.5, 30.07], [5.1, 3.51, 28.21], [0.48, 1.86, 27.34], [5.09, 6.77, 39.26], [0.48, 8.41, 38.54], [5.09, 8.41, 36.63], [0.48, 0.2, 35.69], [5.09, 6.77, 33.81], [0.48, 8.42, 32.87], [5.09, 8.39, 30.99], [0.48, 0.2, 30.1], [5.1, 0.19, 28.28], [0.47, 8.43, 27.13], [2.02, 3.48, 39.26], [3.56, 5.13, 38.54], [2.02, 5.13, 36.63], [3.55, 6.77, 35.69], [2.02, 3.49, 33.81], [3.56, 5.13, 32.87], [2.02, 5.13, 30.99], [3.55, 6.76, 30.03], [2.01, 6.75, 28.17], [3.53, 5.11, 26.98], [2.02, 0.2, 39.26], [3.56, 1.84, 38.54], [2.02, 1.84, 36.63], [3.55, 3.49, 35.69], [2.02, 0.2, 33.81], [3.56, 1.85, 32.87], [2.02, 1.85, 31.0], [3.56, 3.5, 30.06], [2.01, 3.51, 28.23], [3.56, 1.85, 27.24], [2.02, 6.77, 39.26], [3.56, 8.41, 38.54], [2.02, 8.41, 36.63], [3.55, 0.2, 35.69], [2.02, 6.77, 33.81], [3.56, 8.42, 32.87], [2.02, 8.39, 30.99], [3.56, 0.19, 30.1], [2.02, 0.19, 28.28], [3.54, 8.41, 27.34]], "relaxed_positions_A": [[5.86, 2.69, 7.59], [3.65, 2.24, 6.82], [2.94, 4.13, 7.76], [0.83, 4.79, 7.34], [5.84, 8.84, 8.62], [3.76, 8.83, 7.95], [3.1, 0.91, 8.4], [0.94, 0.84, 8.47], [4.08, 5.45, 9.15], [0.08, 5.38, 9.23], [0.88, 7.3, 9.65], [3.18, 7.52, 9.69], [3.84, 1.63, 10.32], [6.13, 1.81, 10.34], [0.67, 3.97, 10.77], [3.13, 3.94, 10.83], [0.04, 8.14, 11.78], [3.76, 8.08, 11.82], [3.07, 0.38, 12.12], [0.8, 0.58, 12.16], [6.15, 4.71, 12.83], [3.88, 4.77, 13.02], [3.12, 6.75, 13.36], [0.99, 6.68, 13.44], [4.06, 1.3, 13.97], [0.05, 1.23, 14.05], [0.8, 3.2, 14.39], [3.07, 3.27, 14.58], [3.88, 7.39, 15.25], [6.15, 7.59, 15.29], [0.69, 9.76, 15.61], [3.14, 9.7, 15.68], [0.06, 3.99, 16.59], [3.76, 3.93, 16.67], [3.07, 6.1, 16.99], [0.8, 6.3, 17.02], [6.15, 0.57, 17.69], [3.88, 0.64, 17.89], [3.12, 2.61, 18.22], [0.99, 2.54, 18.3], [4.06, 7.01, 18.83], [0.05, 6.94, 18.92], [0.8, 8.92, 19.25], [3.07, 8.98, 19.44], [3.88, 3.26, 20.11], [6.15, 3.46, 20.15], [0.68, 5.63, 20.49], [3.14, 5.56, 20.57], [0.07, 9.73, 21.46], [3.76, 9.67, 21.49], [3.09, 1.99, 21.89], [0.82, 2.2, 21.88], [0.03, 6.22, 22.64], [3.89, 6.28, 22.8], [3.17, 8.26, 23.0], [1.03, 8.24, 23.13], [4.1, 3.13, 23.62], [0.07, 3.0, 23.73], [0.88, 4.85, 24.26], [3.15, 4.91, 24.84], [3.99, 8.95, 24.82], [0.11, 8.99, 25.06], [0.66, 1.44, 25.12], [3.15, 1.35, 24.92], [5.07, 3.51, 39.4], [0.45, 5.15, 38.68], [5.07, 5.15, 36.76], [0.45, 6.8, 35.83], [5.07, 3.51, 33.94], [0.45, 5.15, 33.01], [5.07, 5.15, 31.12], [0.45, 6.79, 30.16], [5.07, 6.78, 28.29], [0.45, 5.16, 27.31], [5.07, 0.22, 39.4], [0.45, 1.86, 38.68], [5.07, 1.87, 36.76], [0.45, 3.51, 35.83], [5.07, 0.22, 33.94], [0.45, 1.87, 33.01], [5.07, 1.88, 31.13], [0.45, 3.52, 30.18], [5.07, 3.53, 28.32], [0.45, 1.85, 27.39], [5.07, 6.79, 39.4], [0.45, 8.43, 38.68], [5.07, 8.44, 36.76], [0.45, 0.22, 35.83], [5.07, 6.79, 33.94], [0.45, 8.44, 33.01], [5.07, 8.42, 31.13], [0.45, 0.22, 30.23], [5.07, 0.21, 28.4], [0.46, 8.46, 27.22], [1.99, 3.51, 39.4], [3.53, 5.15, 38.68], [1.99, 5.15, 36.76], [3.53, 6.8, 35.83], [1.99, 3.51, 33.94], [3.53, 5.15, 33.01], [1.99, 5.16, 31.12], [3.53, 6.78, 30.16], [1.98, 6.78, 28.29], [3.52, 5.14, 27.09], [1.99, 0.22, 39.4], [3.53, 1.86, 38.68], [1.99, 1.87, 36.76], [3.53, 3.51, 35.83], [1.99, 0.22, 33.94], [3.53, 1.87, 33.01], [1.99, 1.88, 31.13], [3.53, 3.52, 30.18], [1.99, 3.54, 28.32], [3.54, 1.87, 27.32], [1.99, 6.79, 39.4], [3.53, 8.43, 38.68], [1.99, 8.44, 36.76], [3.53, 0.22, 35.83], [1.99, 6.79, 33.94], [3.53, 8.44, 33.01], [1.99, 8.42, 31.13], [3.53, 0.23, 30.24], [2.0, 0.21, 28.4], [3.51, 8.46, 27.4]], "largest_force_eV_per_A": 0.067}, "run_times": ["structure search with the learned potential PET-MAD and D3 (124 atoms): 253 s on 16 vCPUs (AMD EPYC).", "r²SCAN+rVV10 potentials and edges of a bulk crystal in our DFT code (16 atoms): 19 s on 16 vCPUs (Intel Xeon).", "HSE06 band edges of a bulk crystal in our DFT code (16 atoms): 22 s on 16 vCPUs (Intel Xeon).", "r²SCAN+rVV10 relaxation of a slab in our DFT code, 3 runs (60 to 124 atoms): 56 to 525 s each on 16 vCPUs (AMD EPYC).", "r²SCAN+rVV10 single point of a slab in our DFT code, 3 runs (60 to 124 atoms): 55 to 430 s each on 16 vCPUs (AMD EPYC, Intel Xeon)."]}